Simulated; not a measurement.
{"material": "Fm-3m Pd(110) on P2₁2₁2₁ Ag₂GeO₃(001)", "family": "metals on semiconductors and insulators", "design": {"substrate": "Ag2GeO3", "film": "Pd", "fit": 1}, "method": "One abrupt interface between two stoichiometric slabs in vacuum, at 0 K, with the film strained to the substrate. Indices are on the axes of each space group's standard setting. Each crystal was relaxed beforehand in r²SCAN+rVV10 in VASP. The learned potential PET-MAD ranked its faces and endings, and with D3 chose the arrangement, and but for magnetic metals and some other magnets set the film's thinning and inner displacements and each slab's far face, which DFT holds as they are. r²SCAN+rVV10 in our DFT code (PAW, 480 eV, dipole correction) relaxed up to 6 Å on each side of the interface, and the same atoms of each slab alone, for up to three pairs of endings. The values are those of the pair with the highest work of separation less the cost of its two cuts, which is the potential's less what the bare slabs gain in DFT. Band edges are those of the unstrained bulk crystals in HSE06, plus any spin–orbit shift from r²SCAN in VASP, lined up by the atoms' potentials in each slab's middle, and followed to the interface along any field there.", "check_against_measurements": {"summary": "The barriers were compared with published measurements on 249 pairs, whatever face was measured and with a pair's two barriers related by its measured gap, and were 0.45 eV off for electrons and 0.53 for holes (root mean square), with the largest misses on wide gaps. Their differences between two substrates under one metal beat predicting none, though for electrons only narrowly without the gaps of over 5 eV, but those between two metals on one substrate didn't: they were 0.44 eV off against 0.38, though 70% of those measured at 0.2 eV or more had the right sign. The works were compared with those of 62 pairs, mostly from liquid drops on ceramics or glass and then raised by 28% (the median by which the solid metals' calculated surface energies exceed their liquids' measured surface tensions), and were 0.76 J/m² too high on average, most of all on nitrides, SiC and diamond, and their differences were worse than predicting none (1.04 against 0.54 J/m²). The dipole is unchecked. Where two metals' barriers were calculated to differ by 0.65 eV or more, the measured difference was typically a third of that, so a ranking of metals is the calculation's, and may not hold in real contacts. The 25 electron barriers that were calculated at 0.6 eV or less, with 1.5 eV or more for holes, were 0.5 eV too low on average. About a fifth of the library was added after this comparison: most of its magnets, ordered alloys and semimetals, every crystal of over 24 atoms, and those with Pr, Nd or a noble gas. Eleven electron barriers with those metals, seven of them Cr's, were then 0.77 eV off, or 0.43 without Cr on BN, which was 2.2 eV too low. Three more were stopped unfinished.", "properties": {"electron barrier": {"bar": "missed, with an error in a change of substrate of 0.63 eV, against a bar of 0.40 and 1.31 for predicting no change", "least_change_taken_as_resolved": "0.65 eV"}, "hole barrier": {"bar": "missed, with an error in a change of substrate of 0.80 eV, against a bar of 0.40 and 1.71 for predicting no change", "least_change_taken_as_resolved": "0.8 eV"}}, "failed": {"a barrier's change between two metals on one substrate": "an error of 0.44 eV, against a bar of 0.40 and 0.38 for predicting no change", "work of separation": "an error in a change of 1.04 J/m², against a bar of 0.45 and 0.54 for predicting no change"}}, "known_limit": "Against measurements of liquid metals on crystals with a gap, this method's works of separation did worse than predicting no change. They are those of ideal, clean faces, and can be many times the measured ones, above all on diamond, SiC and nitrides.", "warnings": ["Nothing tests how far the two crystals would react in time, or whether this interface could be grown. Other faces, endings or oxygen contents can give very different values."], "substrate": {"formula": "Ag2GeO3", "space_group": "P2_12_12_1", "lattice_lengths_A": [4.652, 6.931, 10.489], "face": "(001)", "cells_in_the_ending": 1, "outer_planes_before_relaxing": "AgO, Ag at 1.1 Å, GeO₂ at 1.8 Å, GeO₂ at 2.9 Å", "on_the_relaxed_bare_face": "each element's outermost atom lies at a depth of 0.0 Å for O, 0.6 Å for Ag and 1.5 Å for Ge", "hse06_gap_eV": 1.24, "r2scan_rvv10_gap_without_spin_orbit_coupling_eV": 0.4, "spin_orbit_coupling_included": true, "bare_ionisation_energy_eV": 7.03, "bare_electron_affinity_eV": 5.79}, "film": {"formula": "Pd", "space_group": "Fm-3m", "lattice_lengths_A": [3.897, 3.897, 3.897], "face": "(110)", "cells_in_the_ending": 1, "outer_planes_before_relaxing": "Pd, Pd at 1.4 Å, Pd at 2.8 Å", "note": "The lattice lengths are the unstrained crystal's, and the bare levels the strained film's.", "bare_work_function_eV": 4.85}, "fit": "3 cells of Pd(110) on 1 of Ag₂GeO₃(001), with [1-1-2] along [100], in 32.2 Å² and 87 atoms; the film is strained by +2.7% and −2.5% in the plane and +0.5% along its normal", "values": {"electron_barrier_eV": 0.39, "hole_barrier_eV": 0.85, "work_of_separation_J_per_m2": 2.23, "shortest_distance_across_A": 2.19, "interface_dipole_eV": -1.33}, "standard_errors": {}, "definitions": {"electron_barrier_eV": "The substrate's conduction edge less the Fermi level.", "hole_barrier_eV": "The Fermi level less the substrate's valence edge.", "work_of_separation_J_per_m2": "The energy to part the interface into two relaxed slabs, with the film still strained.", "shortest_distance_across_A": "The shortest distance between an atom of the substrate and one of the film.", "interface_dipole_eV": "How far joining raises the film's levels against the substrate's, from where a common vacuum level puts them."}, "search": ["the learned potential PET-MAD, with D3's dispersion, relaxed 32 placings, and has a work of separation of 2.27 J/m² for this one", "Ag₂GeO₃ ends, before relaxing and in one cell of its face, in AgO, Ag at 1.1 Å, GeO₂ at 1.8 Å, GeO₂ at 2.9 Å"], "other_endings": [], "bonding": "shortest distance across 2.19 Å (Pd–O, the film's atom first); contacts within 1.17 times their covalent radii and 0.7 Å of both atoms' shortest: Pd–O 6.2 per nm² at 2.19 Å, Pd–Ag 21.7 per nm² at 2.67–2.95 Å", "structure": {"cell_A": [[4.652, 0.0, 0.0], [0.0, 6.931, 0.0], [0.0, 0.0, 51.2]], "symbols": "Ag O Ag Ge O O O O Ge Ag O Ag Ag O Ag Ge O O O O Ge Ag O Ag Ag O Ag Ge O O O O Ge Ag O Ag Ag O Ag Ge O O O O Ge Ag O Ag Ag O Ag Ge O O O O Ge Ag O Ag Pd Pd Pd Pd Pd Pd Pd Pd Pd Pd Pd Pd Pd Pd Pd Pd Pd Pd Pd Pd Pd Pd Pd Pd Pd Pd Pd", "substrate_atoms": 60, "positions_from_the_learned_potential_A": [[2.29, 1.2, 7.47], [1.12, 6.43, 6.84], [4.61, 2.59, 8.23], [0.32, 6.1, 8.29], [3.81, 4.72, 8.33], [4.15, 0.56, 8.95], [2.0, 2.81, 9.23], [1.41, 5.65, 9.67], [2.62, 4.37, 9.63], [2.79, 0.8, 10.52], [3.32, 4.38, 11.25], [0.12, 2.71, 11.46], [4.64, 6.12, 11.9], [1.4, 0.98, 12.12], [1.9, 4.35, 13.02], [2.22, 0.9, 13.66], [3.37, 2.28, 13.69], [3.01, 6.32, 13.92], [0.69, 4.08, 14.75], [1.04, 1.19, 14.97], [4.55, 2.56, 15.0], [4.23, 6.05, 15.65], [3.72, 2.49, 16.55], [2.24, 4.2, 16.7], [2.41, 0.74, 17.21], [0.93, 5.96, 17.36], [0.42, 2.58, 18.26], [0.11, 6.03, 18.91], [3.61, 4.65, 18.94], [3.96, 0.61, 19.16], [1.64, 2.85, 19.99], [1.29, 5.74, 20.22], [2.43, 4.37, 20.25], [2.75, 0.88, 20.89], [3.25, 4.44, 21.79], [0.09, 2.73, 21.94], [4.56, 6.19, 22.45], [1.4, 0.98, 22.6], [1.9, 4.35, 23.5], [2.22, 0.9, 24.15], [3.37, 2.28, 24.18], [3.01, 6.32, 24.41], [0.69, 4.08, 25.23], [1.04, 1.19, 25.46], [4.55, 2.56, 25.49], [4.23, 6.05, 26.14], [3.67, 2.47, 27.0], [2.23, 4.23, 27.17], [2.55, 0.69, 27.89], [0.95, 6.02, 27.86], [0.42, 2.43, 28.63], [0.21, 5.95, 29.44], [3.76, 4.54, 29.28], [4.05, 0.43, 29.98], [1.92, 2.56, 30.12], [1.43, 5.43, 30.63], [2.61, 4.09, 30.54], [2.59, 0.19, 31.86], [3.39, 4.1, 32.11], [0.62, 2.23, 31.93], [1.64, 4.75, 44.36], [3.97, 4.75, 43.09], [1.64, 4.74, 41.67], [3.96, 4.75, 40.29], [1.64, 4.75, 38.94], [3.96, 4.74, 37.56], [1.65, 4.75, 36.18], [3.99, 4.74, 34.81], [1.64, 4.72, 33.43], [3.19, 2.44, 44.36], [0.86, 2.44, 43.09], [3.19, 2.43, 41.67], [0.86, 2.44, 40.29], [3.19, 2.44, 38.94], [0.85, 2.44, 37.57], [3.16, 2.44, 36.21], [0.8, 2.41, 34.82], [3.08, 2.37, 33.44], [0.09, 0.13, 44.36], [2.41, 0.13, 43.09], [0.09, 0.12, 41.67], [2.41, 0.13, 40.29], [0.09, 0.13, 38.94], [2.42, 0.12, 37.57], [0.11, 0.12, 36.21], [2.47, 0.14, 34.79], [0.16, 0.05, 33.48]], "relaxed_positions_A": [[2.29, 1.2, 7.47], [1.12, 6.43, 6.84], [4.61, 2.59, 8.23], [0.32, 6.1, 8.29], [3.81, 4.72, 8.33], [4.15, 0.56, 8.95], [2.0, 2.81, 9.23], [1.41, 5.65, 9.67], [2.62, 4.37, 9.63], [2.79, 0.8, 10.52], [3.32, 4.38, 11.25], [0.12, 2.71, 11.46], [4.64, 6.12, 11.9], [1.4, 0.98, 12.12], [1.9, 4.35, 13.02], [2.22, 0.9, 13.66], [3.37, 2.28, 13.69], [3.01, 6.32, 13.92], [0.69, 4.08, 14.75], [1.04, 1.19, 14.97], [4.55, 2.56, 15.0], [4.23, 6.05, 15.65], [3.72, 2.49, 16.55], [2.24, 4.2, 16.7], [2.41, 0.74, 17.21], [0.93, 5.96, 17.36], [0.42, 2.58, 18.26], [0.11, 6.03, 18.91], [3.61, 4.65, 18.94], [3.96, 0.61, 19.16], [1.64, 2.85, 19.99], [1.29, 5.74, 20.22], [2.43, 4.37, 20.25], [2.75, 0.88, 20.89], [3.25, 4.44, 21.79], [0.09, 2.73, 21.94], [4.56, 6.19, 22.45], [1.4, 0.98, 22.6], [1.9, 4.35, 23.5], [2.22, 0.9, 24.15], [3.37, 2.28, 24.18], [3.01, 6.32, 24.41], [0.69, 4.08, 25.23], [1.04, 1.19, 25.46], [4.55, 2.56, 25.49], [4.23, 6.05, 26.14], [3.66, 2.48, 27.0], [2.22, 4.24, 27.15], [2.54, 0.68, 27.86], [0.95, 6.01, 27.86], [0.4, 2.42, 28.63], [0.19, 5.95, 29.43], [3.76, 4.52, 29.31], [4.01, 0.43, 29.96], [1.89, 2.56, 30.12], [1.42, 5.45, 30.62], [2.57, 4.09, 30.54], [2.64, 0.17, 31.87], [3.3, 4.1, 32.13], [0.63, 2.14, 31.92], [1.67, 4.79, 44.42], [3.99, 4.78, 43.14], [1.67, 4.78, 41.73], [3.99, 4.78, 40.35], [1.66, 4.78, 39.0], [3.99, 4.78, 37.6], [1.68, 4.78, 36.22], [4.03, 4.76, 34.85], [1.68, 4.71, 33.48], [3.22, 2.47, 44.42], [0.89, 2.47, 43.14], [3.22, 2.47, 41.73], [0.89, 2.47, 40.35], [3.22, 2.47, 39.0], [0.88, 2.47, 37.6], [3.18, 2.46, 36.23], [0.82, 2.42, 34.82], [3.1, 2.36, 33.45], [0.12, 0.16, 44.42], [2.44, 0.16, 43.14], [0.12, 0.16, 41.73], [2.44, 0.16, 40.35], [0.11, 0.16, 39.0], [2.45, 0.16, 37.6], [0.14, 0.16, 36.25], [2.5, 0.15, 34.81], [0.19, 0.03, 33.51]], "largest_force_eV_per_A": 0.031}, "run_times": ["structure search with the learned potential PET-MAD and D3 (87 atoms): 156 s on 16 vCPUs (AMD EPYC).", "r²SCAN+rVV10 potentials and edges of a bulk crystal in our DFT code (24 atoms): 10 s on 16 vCPUs (AMD EPYC).", "HSE06 band edges of a bulk crystal in our DFT code (24 atoms): 21 s on 60 vCPUs (AMD EPYC).", "r²SCAN+rVV10 relaxation of a slab in our DFT code, 3 runs (27 to 87 atoms): 35 to 314 s each on 16 vCPUs (Intel Xeon).", "r²SCAN+rVV10 single point of a slab in our DFT code, 3 runs (27 to 87 atoms): 18 to 295 s each on 16 vCPUs (AMD EPYC, Intel Xeon)."]}